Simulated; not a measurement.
{"property": "how strain changes a point defect's energies", "host": "wurtzite AlN", "formula": "AlN", "defect": "Y on a site of Al paired with an interstitial H", "symbol": "Y_Al–H_i", "method": "Plane-wave PAW DFT, in a supercell of 160 sites with one k-point away from Γ, Gaussian smearing of 0.01 eV and no symmetry, at 0 K and without vibrations, dispersion or spin–orbit coupling. Each charge starts from its own lowest site, structure and spin, which a search of many sites, rebonded shapes and random moves had found in r²SCAN and HSE06, without strain and with an older build. HSE06 relaxed the atoms to 0.005 eV/Å without strain, and to 0.01 at each strain of the series. DD-r²SCAN and r²SCAN each moved the atoms again, without strain. Each method has its own lattice and elastic constants, and its cutoff's middle is 510 eV in HSE06, 570 eV in DD-r²SCAN and 570 eV in r²SCAN. DD-r²SCAN is a dielectric-dependent global hybrid on r²SCAN, whose 23.6% of exact exchange is the inverse of r²SCAN's optical permittivity. G₀W₀ gives only the slope of the host's gap, on r²SCAN's orbitals and lattice and among 6×6×2 k-points, and warned that its gap or screening isn't converged. Each relaxed cell was searched for lower electronic states. A strained one starts from the unstrained structure and magnetic order, so another form may come lower under strain. Dipoles come from the stress less the perfect supercell's, averaged over the defect's own symmetry. Charged formation energies have Kumagai and Oba's correction, with r²SCAN's static permittivity and its slope in the strain. Their dipoles take the band edge's own slope, in place of the program's estimated offset.", "known_error": "Against measurements, and as a share of their mean size, HSE06 missed the volumes of 12 dopants in Si, Ge, GaAs and diamond by 20% on average, the pressure shifts of 16 levels in Si, Ge, GaAs and InP by 19%, and the traceless dipoles of 6 defects in Si and diamond by 26%, with every clear sign right. Most of those levels' shifts are largely the band's own. No other host was checked, and so no oxide or nitride.", "definitions": "Strain and stress are positive in tension. The conventional cell's a lies along x and its b in the plane of x and y, and tensors are listed as xx, yy, zz, yz, xz and xy. The elastic dipole is minus the formation energy's slope in the strain, with the atoms' chemical potentials fixed. The relaxation volume is that energy's slope in the pressure, where 1 Å³ is 6.24 meV/GPa. It's the crystal's change of volume at a fixed number of sites. An atom's listed neighbours are only its nearest, and may leave out bonds that are over about a tenth longer. A charged defect's values depend on where its electrons go, and have the Fermi level tied to the valence band's top unless they name the conduction band. Where a strain splits either edge, dipoles and slopes take its mean, while the series takes the highest valence state and the lowest conduction one. Under biaxial strain the crystal is a film on the named plane with a free face, and under uniaxial stress a bar along the named direction with free sides, both by linear elasticity. Slopes are for the printed orientation under each equivalent plane or direction. The series takes at each sign the one that lowers the energy most, as if the defect could turn. Each charge is oriented and turned by itself, so the difference of two charges' printed slopes needn't be a level's. The values hold only for the printed form and its copies under the host's symmetry. Any form on an unlike site or along an unlike bond (basal instead of along c, or the reverse) wasn't strained, though it can lie close in energy and have slopes of the other sign.", "notes": [], "host_crystal": {"space_group": "P6_3mc", "a_b_c_Å": {"HSE06": [3.105, 3.105, 4.968], "DD-r²SCAN": [3.094, 3.094, 4.951], "r²SCAN": [3.107, 3.107, 4.979]}, "volume_per_atom_Å3": {"HSE06": 10.37, "DD-r²SCAN": 10.26, "r²SCAN": 10.41}, "bulk_modulus_GPa": {"HSE06": 212, "DD-r²SCAN": 220, "r²SCAN": 210}, "elastic_constants_in_HSE06_GPa": {"C11": 406, "C12": 140, "C13": 110, "C33": 381, "C44": 123, "C66": 133}, "band_gap_eV": {"HSE06": 5.62, "DD-r²SCAN": 6.79, "r²SCAN": 4.91}, "gap_under_pressure_meV_per_GPa": {"HSE06": 43.7, "DD-r²SCAN": 43.8, "r²SCAN": 42.1, "G₀W₀": 47.5}, "dipole_to_add_per_unit_charge_for_the_conduction_band_in_HSE06_eV": [12.2, 12.2, 4.4, 0.0, 0.0, 0.0]}, "states": [{"charge": 1, "net_spin_μB": 0, "structure_in_HSE06": {"point_group_within_0.1_Å": "m", "in_words": "One H lies between the sites, with 1 N at 1.02 Å. One Y has 4 N at 2.14 to 2.21 Å and 2 Al at 3.08 Å, and lies 0.17 Å from a site of Al, which in the perfect crystal has 4 neighbours at a mean 1.89 Å. The host's other largest moves are N by 0.46 Å.", "nearest_atoms_Å": ["H 1.34 0.77 -0.47", "Y -1.34 -0.77 0.47", "N 0.49 0.29 -0.17", "N -1.43 -2.84 -0.07", "N -3.17 0.19 -0.07", "N -1.42 -0.82 2.65", "Al -1.44 -2.70 -1.94", "Al -3.06 0.11 -1.94"]}, "Bader_charges_and_volumes_in_HSE06": "H +0.38 e and 1.9 Å³; Y +2.02 e and 12.6 Å³; the perfect host's Al +2.48 e and 3.7 Å³; the perfect host's N -2.48 e and 17.0 Å³", "elastic_dipole_eV": {"HSE06": [17.2, 16.9, 20.9, -0.3, -0.4, 0.3], "DD-r²SCAN": [18.1, 17.8, 21.7, -0.3, -0.5, 0.3], "r²SCAN": [17.5, 17.1, 21.4, -0.3, -0.5, 0.3]}, "relaxation_volume_Å3": {"HSE06": 14.0, "DD-r²SCAN": 14.1, "r²SCAN": 14.4}, "relaxation_volume_with_the_Fermi_level_at_the_conduction_band_Å3": {"HSE06": 21.0, "DD-r²SCAN": 21.1, "r²SCAN": 21.2}, "slopes_of_the_formation_energy": {"meV_per_%_of_biaxial_strain": {"(0 0 1)": {"HSE06": -221, "DD-r²SCAN": -236, "r²SCAN": -228}}, "meV_per_%_of_strain_under_uniaxial_stress": {"[1 0 0], [1 1 0]": {"HSE06": -80, "DD-r²SCAN": -87, "r²SCAN": -83}, "[0 1 0]": {"HSE06": -75, "DD-r²SCAN": -79, "r²SCAN": -77}}}}, {"charge": -1, "net_spin_μB": 0, "structure_in_HSE06": {"point_group_within_0.1_Å": "m", "in_words": "One H lies between the sites, with 2 Al at 1.77 to 1.78 Å and 1 Y at 1.96 Å. One Y has 1 H at 1.96 Å, 4 N at 2.17 to 2.24 Å and 5 Al at 3.03 to 3.09 Å, and lies on a site of Al, which in the perfect crystal has 4 neighbours at a mean 1.89 Å. The host's other largest moves are N by 0.33 Å, N by 0.33 Å and N by 0.32 Å.", "nearest_atoms_Å": ["H 0.79 0.46 0.35", "Y -0.79 -0.46 -0.35", "Al 2.23 -0.40 -0.22", "Al 0.78 2.14 -0.22", "N 0.97 -1.55 -0.99", "N -0.84 1.62 -0.98", "N -2.63 -1.52 -0.95", "N -0.83 -0.48 1.89", "Al -2.43 -1.40 -2.79", "Al 0.81 -1.41 -2.81", "Al -0.81 1.40 -2.81"]}, "Bader_charges_and_volumes_in_HSE06": "H -0.78 e and 5.5 Å³; Y +1.98 e and 12.1 Å³", "elastic_dipole_eV": {"HSE06": [27.3, 24.2, 14.1, 0.9, 1.5, 2.7], "DD-r²SCAN": [28.6, 25.2, 15.0, 0.9, 1.5, 2.9], "r²SCAN": [27.2, 24.0, 14.2, 0.9, 1.5, 2.8]}, "relaxation_volume_Å3": {"HSE06": 16.2, "DD-r²SCAN": 16.3, "r²SCAN": 16.3}, "relaxation_volume_with_the_Fermi_level_at_the_conduction_band_Å3": {"HSE06": 9.2, "DD-r²SCAN": 9.3, "r²SCAN": 9.6}, "slopes_of_the_formation_energy": {"meV_per_%_of_biaxial_strain": {"(0 0 1)": {"HSE06": -434, "DD-r²SCAN": -453, "r²SCAN": -434}}, "meV_per_%_of_strain_under_uniaxial_stress": {"[1 0 0], [1 1 0]": {"HSE06": -174, "DD-r²SCAN": -183, "r²SCAN": -176}, "[0 1 0]": {"HSE06": -114, "DD-r²SCAN": -119, "r²SCAN": -114}}}}], "levels": [{"transition": "(+1/-1)", "above_the_valence_band_eV": {"HSE06": 3.39, "DD-r²SCAN": 3.89, "r²SCAN": 2.78}, "growth_of_its_distance_from_the_valence_band_meV_per_GPa": {"HSE06": 7, "DD-r²SCAN": 7, "r²SCAN": 6}, "growth_of_its_distance_from_the_conduction_band_meV_per_GPa": {"HSE06": 37, "DD-r²SCAN": 37, "r²SCAN": 36}}], "agreement_of_the_methods": "Each of the defect's volumes and slopes has 3 methods. Of the 12 that aren't close to zero, they agree on every sign, and their range is a median 4% of the largest size. They agree on the order of the charges' volumes.", "series_in_HSE06": {"hydrostatic_pressure": {"volume_change_%": [-1.5, 0.0, 1.5], "pressure_GPa": [3.27, 0.0, -3.08], "band_gap_eV": [5.761, 5.623, 5.485], "charge_+1": {"change_in_formation_energy_meV": [281, 0, -273], "the_same_at_the_conduction_band_meV": [419, 0, -411], "mean_distance_from_H_to_its_1_nearest_N_Å": [1.019, 1.02, 1.021], "mean_distance_from_Y_to_its_4_nearest_N_Å": [2.161, 2.17, 2.179]}, "charge_-1": {"change_in_formation_energy_meV": [324, 0, -317], "mean_distance_from_H_to_its_2_nearest_Al_Å": [1.767, 1.773, 1.779], "mean_distance_from_Y_to_its_1_nearest_H_Å": [1.953, 1.959, 1.965]}, "(+1/-1)_above_the_valence_band_eV": [3.415, 3.393, 3.371]}, "biaxial_strain_on_(0 0 1)": {"strain_%": [-2.0, -1.0, 0.0, 1.0, 2.0], "stress_GPa": [-10.51, -5.05, 0.0, 4.65, 8.92], "volume_change_per_unit_strain": 1.42, "band_gap_eV": [6.014, 5.84, 5.623, 5.405, 5.189], "rise_of_the_valence_top_beyond_its_mean_slope_meV": [28, -2, 0, -4, -15], "charge_+1": {"change_in_formation_energy_meV": [456, 216, 0, -226, -461], "the_same_at_the_conduction_band_meV": [848, 433, 0, -444, -894], "mean_distance_from_H_to_its_1_nearest_N_Å": [1.019, 1.02, 1.02, 1.021, 1.022], "mean_distance_from_Y_to_its_4_nearest_N_Å": [2.149, 2.159, 2.17, 2.181, 2.193]}, "charge_-1": {"change_in_formation_energy_meV": [821, 433, 0, -434, -865], "mean_distance_from_H_to_its_2_nearest_Al_Å": [1.738, 1.756, 1.773, 1.791, 1.808], "mean_distance_from_Y_to_its_1_nearest_H_Å": [1.943, 1.951, 1.959, 1.967, 1.974]}, "(+1/-1)_above_the_valence_band_eV": [3.575, 3.501, 3.393, 3.289, 3.191]}, "uniaxial_stress_along_[1 0 0]_unless_another_is_named": {"strain_%": [-1.0, 0.0, 1.0], "stress_GPa": [-3.53, 0.0, 3.35], "volume_change_per_unit_strain": 0.51, "band_gap_eV": [5.698, 5.623, 5.544], "charge_+1": {"direction": ["[0 1 0]", null, "[1 0 0]"], "change_in_formation_energy_meV": [71, 0, -84], "the_same_at_the_conduction_band_meV": [146, 0, -163], "mean_distance_from_H_to_its_1_nearest_N_Å": [1.02, 1.02, 1.021], "mean_distance_from_Y_to_its_4_nearest_N_Å": [2.167, 2.17, 2.174]}, "charge_-1": {"direction": ["[0 1 0]", null, "[1 0 0]"], "change_in_formation_energy_meV": [113, 0, -176], "mean_distance_from_H_to_its_2_nearest_Al_Å": [1.762, 1.773, 1.777], "mean_distance_from_Y_to_its_1_nearest_H_Å": [1.96, 1.959, 1.963]}, "(+1/-1)_above_the_valence_band_eV": [3.414, 3.393, 3.347]}}, "run_times": ["HSE06 relaxation and search for lower states of the perfect supercell, in the DFT code (160 atoms): 27 s on one H200.", "HSE06 relaxation and search for lower states, in the DFT code, 2 runs (161 atoms): 24 to 36 s each on one H100.", "HSE06 relaxations and searches for lower states under strain of the perfect supercell, in the DFT code, 3 runs (160 atoms): 37 to 61 s each on one H200.", "HSE06 relaxations and searches for lower states under strain of the perfect supercell, in the DFT code (160 atoms): 39 s on one H100.", "HSE06 relaxations and searches for lower states under strain, in the DFT code, 2 runs (161 atoms): 143 to 161 s each on one H100.", "DD-r²SCAN relaxation and search for lower states of the perfect supercell, in the DFT code (160 atoms): 27 s on one H200.", "DD-r²SCAN relaxation and search for lower states, in the DFT code, 2 runs (161 atoms): 37 to 42 s each on one H100.", "r²SCAN relaxation and search for lower states of the perfect supercell, in the DFT code (160 atoms): 79 s on 8 vCPUs (AMD EPYC).", "r²SCAN relaxation and search for lower states, in the DFT code, 2 runs (161 atoms): 96 to 531 s each on 8 vCPUs (AMD EPYC, Intel Xeon)."]}